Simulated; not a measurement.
{"material": "P6₃/m Ti₃Se₄(10-10) on P6/mmm Li₃N(10-10)", "family": "metals on semiconductors and insulators", "design": {"substrate": "Li3N", "film": "Ti3Se4", "fit": 1}, "method": "One abrupt interface between two stoichiometric slabs in vacuum, at 0 K, with the film strained to the substrate. Indices are on the axes of each space group's standard setting. Each crystal was relaxed beforehand in r²SCAN+rVV10 in VASP. The learned potential PET-MAD ranked its faces and endings, and with D3 chose the arrangement, and but for magnetic metals and some other magnets set the film's thinning and inner displacements and each slab's far face, which DFT holds as they are. r²SCAN+rVV10 in our DFT code (PAW, 480 eV, dipole correction) relaxed up to 6 Å on each side of the interface, and the same atoms of each slab alone, for up to three pairs of endings. The values are those of the pair with the highest work of separation less the cost of its two cuts, which is the potential's less what the bare slabs gain in DFT. Band edges are those of the unstrained bulk crystals in HSE06, plus any spin–orbit shift from r²SCAN in VASP, lined up by the atoms' potentials in each slab's middle, and followed to the interface along any field there.", "check_against_measurements": {"summary": "The barriers were compared with published measurements on 249 pairs, whatever face was measured and with a pair's two barriers related by its measured gap, and were 0.45 eV off for electrons and 0.53 for holes (root mean square), with the largest misses on wide gaps. Their differences between two substrates under one metal beat predicting none, though for electrons only narrowly without the gaps of over 5 eV, but those between two metals on one substrate didn't: they were 0.44 eV off against 0.38, though 70% of those measured at 0.2 eV or more had the right sign. The works were compared with those of 62 pairs, mostly from liquid drops on ceramics or glass and then raised by 28% (the median by which the solid metals' calculated surface energies exceed their liquids' measured surface tensions), and were 0.76 J/m² too high on average, most of all on nitrides, SiC and diamond, and their differences were worse than predicting none (1.04 against 0.54 J/m²). The dipole is unchecked. Where two metals' barriers were calculated to differ by 0.65 eV or more, the measured difference was typically a third of that, so a ranking of metals is the calculation's, and may not hold in real contacts. The 25 electron barriers that were calculated at 0.6 eV or less, with 1.5 eV or more for holes, were 0.5 eV too low on average. About a fifth of the library was added after this comparison: most of its magnets, ordered alloys and semimetals, every crystal of over 24 atoms, and those with Pr, Nd or a noble gas. Eleven electron barriers with those metals, seven of them Cr's, were then 0.77 eV off, or 0.43 without Cr on BN, which was 2.2 eV too low. Three more were stopped unfinished.", "properties": {"electron barrier": {"bar": "missed, with an error in a change of substrate of 0.63 eV, against a bar of 0.40 and 1.31 for predicting no change", "least_change_taken_as_resolved": "0.65 eV"}, "hole barrier": {"bar": "missed, with an error in a change of substrate of 0.80 eV, against a bar of 0.40 and 1.71 for predicting no change", "least_change_taken_as_resolved": "0.8 eV"}}, "failed": {"a barrier's change between two metals on one substrate": "an error of 0.44 eV, against a bar of 0.40 and 0.38 for predicting no change", "work of separation": "an error in a change of 1.04 J/m², against a bar of 0.45 and 0.54 for predicting no change"}}, "known_limit": "Against measurements of liquid metals on crystals with a gap, this method's works of separation did worse than predicting no change. They are those of ideal, clean faces, and can be many times the measured ones, above all on diamond, SiC and nitrides.", "warnings": ["Nothing tests how far the two crystals would react in time, or whether this interface could be grown. Other faces, endings or oxygen contents can give very different values."], "caution": "Some of these results are doubtful; see the notes after them.", "substrate": {"formula": "Li3N", "space_group": "P6/mmm", "lattice_lengths_A": [3.611, 3.611, 3.853], "face": "(10-10)", "cells_in_the_ending": 1, "outer_planes_before_relaxing": "Li, LiN at 1.0 Å, Li at 2.1 Å", "on_the_relaxed_bare_face": "each element's outermost atom lies at a depth of 0.0 Å for Li and 1.1 Å for N", "hse06_gap_eV": 2.01, "r2scan_rvv10_gap_without_spin_orbit_coupling_eV": 1.44, "spin_orbit_coupling_included": false, "bare_ionisation_energy_eV": 3.3, "bare_electron_affinity_eV": 1.3}, "film": {"formula": "Ti3Se4", "space_group": "P6_3/m", "lattice_lengths_A": [9.857, 9.857, 3.568], "face": "(10-10)", "cells_in_the_ending": 1, "outer_planes_before_relaxing": "Ti, Se at 0.7 Å, Se at 1.5 Å, Ti at 2.2 Å", "on_the_relaxed_bare_face": "each element's outermost atom lies at a depth of 0.0 Å for Ti and 0.2 Å for Se", "note": "The lattice lengths are the unstrained crystal's, and the bare levels the strained film's.", "bare_work_function_eV": 3.58}, "fit": "2 cells of Ti₃Se₄(10-10) on 5 of Li₃N(10-10), with [0001] along [1-210], in 69.6 Å² and 216 atoms; the film is strained by +1.2% and −2.3% in the plane and +0.3% along its normal", "values": {"electron_barrier_eV": -0.1, "hole_barrier_eV": 2.11, "work_of_separation_J_per_m2": 1.88, "shortest_distance_across_A": 1.81, "interface_dipole_eV": 2.38}, "standard_errors": {"electron_barrier_eV": 0.2, "hole_barrier_eV": 0.2, "interface_dipole_eV": 0.2}, "definitions": {"electron_barrier_eV": "The substrate's conduction edge less the Fermi level.", "hole_barrier_eV": "The Fermi level less the substrate's valence edge.", "work_of_separation_J_per_m2": "The energy to part the interface into two relaxed slabs, with the film still strained.", "shortest_distance_across_A": "The shortest distance between an atom of the substrate and one of the film.", "interface_dipole_eV": "How far joining raises the film's levels against the substrate's, from where a common vacuum level puts them.", "standard_errors": "Rough allowances for tied endings, a field in a slab, charge in r²SCAN's bands or a semimetal's gap on the k-mesh. They aren't statistical, and leave out the method's own error."}, "search": ["the learned potential PET-MAD, with D3's dispersion, relaxed 30 placings of 3 pairs of endings, and has a work of separation of 2.29 J/m² for this one", "Li₃N ends, before relaxing and in one cell of its face, in Li, LiN at 1.0 Å, Li at 2.1 Å", "Ti₃Se₄ ends, before relaxing and in one cell of its face, in Ti, Se at 0.7 Å, Se at 1.5 Å, Ti at 2.2 Å"], "other_endings": ["in the same DFT with Ti₃Se₄ ending in Se₂, TiSe at 0.4 Å, Ti₂ at 1.7 Å, TiSe₂ at 3.0 Å, which ranks 1.22 J/m² behind: electron barrier 1.44 eV, hole barrier 0.57 eV, dipole +1.90 eV and work of separation 0.65 J/m², with a bare work function of 4.63 eV for Ti₃Se₄ and Se–Li nearest across (its joined cell's furthest atom, of Se, moved 0.37 Å; less sure, for charge in r²SCAN's own bands)"], "bonding": "shortest distance across 1.81 Å (Ti–N, the film's atom first); contacts within 1.17 times their covalent radii and 0.7 Å of both atoms' shortest: Ti–N 4.3 per nm² at 1.81–1.88 Å, Se–Li 12.9 per nm² at 2.40–2.65 Å, Ti–Li 1.4 per nm² at 2.95 Å", "structure": {"cell_A": [[3.611, 0.0, 0.0], [0.0, 19.266, 0.0], [0.0, 0.0, 53.76]], "symbols": "Li Li N Li Li Li N Li Li Li N Li Li Li N Li Li Li N Li Li Li N Li Li Li N Li Li Li N Li Li Li N Li Li Li N Li Li Li N Li Li Li N Li Li Li N Li Li Li N Li Li Li N Li Li Li N Li Li Li N Li Li Li N Li Li Li N Li Li Li N Li Li Li N Li Li Li N Li Li Li N Li Li Li N Li Li Li N Li Li Li N Li Li Li N Li Li Li N Li Li Li N Li Li Li N Li Li Li N Li Li Li N Li Li Li N Li Li Li N Li Li Li N Li Li Li N Li Li Li N Li Li Li N Li Li Li N Li Li Li N Li Se Se Se Ti Ti Ti Ti Se Se Se Ti Se Se Ti Se Se Se Ti Ti Ti Ti Se Se Se Ti Se Se Ti Se Se Se Ti Ti Ti Ti Se Se Se Ti Se Se Ti Se Se Se Ti Ti Ti Ti Se Se Se Ti Se Se Ti", "substrate_atoms": 160, "positions_from_the_learned_potential_A": [[0.0, 1.92, 6.86], [1.81, 19.27, 7.86], [1.8, 1.92, 7.92], [3.61, 1.92, 8.95], [1.8, 1.93, 9.98], [0.0, 0.0, 11.02], [3.61, 1.93, 11.02], [1.81, 1.93, 12.04], [0.0, 1.93, 13.09], [1.81, 0.0, 14.13], [1.81, 1.93, 14.13], [3.61, 1.93, 15.17], [1.81, 1.93, 16.21], [0.0, 0.0, 17.25], [0.0, 1.93, 17.25], [1.81, 1.93, 18.3], [0.0, 1.93, 19.34], [1.81, 0.0, 20.38], [1.81, 1.93, 20.38], [3.61, 1.93, 21.42], [1.81, 1.93, 22.47], [0.0, 0.0, 23.51], [0.0, 1.93, 23.51], [1.81, 1.93, 24.55], [0.0, 1.93, 25.59], [1.79, 0.0, 26.28], [1.83, 1.93, 26.77], [0.02, 2.94, 27.73], [1.83, 2.01, 28.8], [3.57, 0.69, 27.93], [0.04, 2.1, 29.74], [1.88, 2.47, 31.13], [0.0, 5.78, 6.86], [1.81, 3.85, 7.86], [1.8, 5.78, 7.92], [3.61, 5.78, 8.95], [1.8, 5.78, 9.98], [0.0, 3.85, 11.02], [3.61, 5.78, 11.02], [1.81, 5.78, 12.04], [0.0, 5.78, 13.09], [1.81, 3.85, 14.13], [1.81, 5.78, 14.13], [3.61, 5.78, 15.17], [1.81, 5.78, 16.21], [0.0, 3.85, 17.25], [0.0, 5.78, 17.25], [1.81, 5.78, 18.3], [0.0, 5.78, 19.34], [1.81, 3.85, 20.38], [1.81, 5.78, 20.38], [3.61, 5.78, 21.42], [1.81, 5.78, 22.47], [0.0, 3.85, 23.51], [0.0, 5.78, 23.51], [1.81, 5.78, 24.55], [0.0, 5.78, 25.59], [1.81, 3.89, 26.35], [1.79, 5.75, 26.54], [3.58, 5.89, 27.56], [1.78, 5.5, 28.56], [0.05, 3.98, 29.98], [3.57, 5.66, 29.44], [1.92, 5.96, 30.73], [0.0, 9.63, 6.86], [1.81, 7.71, 7.86], [1.8, 9.63, 7.92], [3.61, 9.63, 8.95], [1.8, 9.63, 9.98], [0.0, 7.71, 11.02], [3.61, 9.63, 11.02], [1.81, 9.63, 12.04], [0.0, 9.63, 13.09], [1.81, 7.71, 14.13], [1.81, 9.63, 14.13], [3.61, 9.63, 15.17], [1.81, 9.63, 16.21], [0.0, 7.71, 17.25], [0.0, 9.63, 17.25], [1.81, 9.63, 18.3], [0.0, 9.63, 19.34], [1.81, 7.71, 20.38], [1.81, 9.63, 20.38], [3.61, 9.63, 21.42], [1.81, 9.63, 22.47], [0.0, 7.71, 23.51], [0.0, 9.63, 23.51], [1.81, 9.63, 24.55], [0.0, 9.63, 25.59], [1.81, 7.67, 26.57], [1.84, 9.59, 26.69], [0.04, 9.47, 27.61], [1.86, 9.46, 28.87], [0.05, 7.53, 29.67], [0.06, 9.54, 29.64], [1.86, 12.45, 30.72], [0.0, 13.48, 6.86], [1.81, 11.56, 7.86], [1.8, 13.48, 7.92], [3.61, 13.48, 8.95], [1.8, 13.49, 9.98], [0.0, 11.56, 11.02], [3.61, 13.49, 11.02], [1.81, 13.49, 12.04], [0.0, 13.49, 13.09], [1.81, 11.56, 14.13], [1.81, 13.49, 14.13], [3.61, 13.49, 15.17], [1.81, 13.49, 16.21], [0.0, 11.56, 17.25], [0.0, 13.49, 17.25], [1.81, 13.49, 18.3], [0.0, 13.49, 19.34], [1.81, 11.56, 20.38], [1.81, 13.49, 20.38], [3.61, 13.49, 21.42], [1.81, 13.49, 22.47], [0.0, 11.56, 23.51], [0.0, 13.49, 23.51], [1.81, 13.49, 24.55], [0.0, 13.49, 25.59], [1.83, 11.54, 26.66], [1.82, 13.5, 26.71], [0.03, 13.48, 27.68], [1.84, 13.54, 28.84], [0.05, 11.43, 29.28], [0.04, 13.21, 29.9], [0.04, 13.67, 32.01], [0.0, 17.33, 6.86], [1.81, 15.41, 7.86], [1.8, 17.34, 7.92], [3.61, 17.34, 8.95], [1.8, 17.34, 9.98], [0.0, 15.41, 11.02], [3.61, 17.34, 11.02], [1.81, 17.34, 12.04], [0.0, 17.34, 13.09], [1.81, 15.41, 14.13], [1.81, 17.34, 14.13], [3.61, 17.34, 15.17], [1.81, 17.34, 16.21], [0.0, 15.41, 17.25], [0.0, 17.34, 17.25], [1.81, 17.34, 18.3], [0.0, 17.34, 19.34], [1.81, 15.41, 20.38], [1.81, 17.34, 20.38], [3.61, 17.34, 21.42], [1.81, 17.34, 22.47], [0.0, 15.41, 23.51], [0.0, 17.34, 23.51], [1.81, 17.34, 24.55], [0.0, 17.34, 25.59], [1.79, 15.43, 26.65], [1.77, 17.39, 26.63], [3.54, 17.2, 27.69], [1.72, 18.15, 28.51], [0.12, 15.1, 30.03], [3.52, 18.38, 29.34], [2.1, 17.44, 30.76], [0.17, 11.86, 46.9], [1.98, 8.84, 46.87], [1.98, 5.39, 46.48], [0.17, 7.15, 46.13], [1.98, 12.66, 45.34], [0.17, 9.92, 45.27], [1.98, 5.92, 43.95], [0.17, 7.74, 43.75], [0.17, 4.06, 43.77], [1.98, 10.76, 43.65], [1.98, 12.88, 42.07], [1.98, 5.7, 41.36], [0.17, 11.9, 40.54], [0.17, 4.73, 39.84], [0.18, 6.92, 38.39], [1.98, 13.63, 38.11], [1.98, 9.99, 37.93], [0.17, 11.76, 37.9], [1.98, 7.67, 36.78], [0.17, 5.12, 36.57], [1.98, 10.68, 35.5], [0.17, 12.44, 35.41], [0.17, 8.87, 35.33], [1.98, 5.93, 34.95], [1.97, 8.26, 33.66], [1.95, 10.78, 32.71], [0.17, 7.21, 32.2], [0.13, 9.57, 31.44], [0.17, 2.22, 46.9], [1.98, 18.47, 46.87], [1.98, 15.02, 46.48], [0.17, 16.78, 46.13], [1.98, 3.03, 45.34], [0.17, 0.29, 45.27], [1.98, 15.55, 43.95], [0.17, 17.37, 43.75], [0.17, 13.7, 43.77], [1.98, 1.12, 43.65], [1.98, 3.25, 42.07], [1.98, 15.34, 41.36], [0.17, 2.27, 40.54], [0.17, 14.36, 39.84], [0.18, 16.55, 38.39], [1.98, 4.0, 38.11], [1.98, 0.36, 37.93], [0.17, 2.13, 37.9], [1.99, 17.3, 36.74], [0.18, 14.72, 36.67], [1.98, 0.96, 35.48], [0.17, 2.74, 35.36], [0.18, 18.4, 35.2], [1.98, 15.37, 35.05], [2.0, 17.42, 33.69], [1.9, 0.43, 32.41], [0.22, 16.24, 32.16], [0.06, 0.43, 30.58]], "relaxed_positions_A": [[0.0, 1.92, 6.86], [1.81, 19.27, 7.86], [1.8, 1.92, 7.92], [3.61, 1.92, 8.95], [1.8, 1.93, 9.98], [0.0, 0.0, 11.02], [3.61, 1.93, 11.02], [1.81, 1.93, 12.04], [0.0, 1.93, 13.09], [1.81, 0.0, 14.13], [1.81, 1.93, 14.13], [3.61, 1.93, 15.17], [1.81, 1.93, 16.21], [0.0, 0.0, 17.25], [0.0, 1.93, 17.25], [1.81, 1.93, 18.3], [0.0, 1.93, 19.34], [1.81, 0.0, 20.38], [1.81, 1.93, 20.38], [3.61, 1.93, 21.42], [1.81, 1.93, 22.47], [0.0, 0.0, 23.51], [0.0, 1.93, 23.51], [1.81, 1.93, 24.55], [0.0, 1.93, 25.59], [1.8, 0.02, 26.34], [1.83, 1.96, 26.76], [0.02, 3.0, 27.82], [1.83, 1.95, 28.83], [3.58, 0.72, 27.98], [0.05, 2.1, 29.75], [1.88, 2.45, 31.15], [0.0, 5.78, 6.86], [1.81, 3.85, 7.86], [1.8, 5.78, 7.92], [3.61, 5.78, 8.95], [1.8, 5.78, 9.98], [0.0, 3.85, 11.02], [3.61, 5.78, 11.02], [1.81, 5.78, 12.04], [0.0, 5.78, 13.09], [1.81, 3.85, 14.13], [1.81, 5.78, 14.13], [3.61, 5.78, 15.17], [1.81, 5.78, 16.21], [0.0, 3.85, 17.25], [0.0, 5.78, 17.25], [1.81, 5.78, 18.3], [0.0, 5.78, 19.34], [1.81, 3.85, 20.38], [1.81, 5.78, 20.38], [3.61, 5.78, 21.42], [1.81, 5.78, 22.47], [0.0, 3.85, 23.51], [0.0, 5.78, 23.51], [1.81, 5.78, 24.55], [0.0, 5.78, 25.59], [1.81, 3.89, 26.38], [1.78, 5.76, 26.52], [3.55, 5.89, 27.56], [1.74, 5.45, 28.59], [0.07, 3.96, 30.06], [3.52, 5.59, 29.4], [2.0, 5.95, 30.82], [0.0, 9.63, 6.86], [1.81, 7.71, 7.86], [1.8, 9.63, 7.92], [3.61, 9.63, 8.95], [1.8, 9.63, 9.98], [0.0, 7.71, 11.02], [3.61, 9.63, 11.02], [1.81, 9.63, 12.04], [0.0, 9.63, 13.09], [1.81, 7.71, 14.13], [1.81, 9.63, 14.13], [3.61, 9.63, 15.17], [1.81, 9.63, 16.21], [0.0, 7.71, 17.25], [0.0, 9.63, 17.25], [1.81, 9.63, 18.3], [0.0, 9.63, 19.34], [1.81, 7.71, 20.38], [1.81, 9.63, 20.38], [3.61, 9.63, 21.42], [1.81, 9.63, 22.47], [0.0, 7.71, 23.51], [0.0, 9.63, 23.51], [1.81, 9.63, 24.55], [0.0, 9.63, 25.59], [1.8, 7.67, 26.59], [1.83, 9.59, 26.66], [0.05, 9.47, 27.63], [1.87, 9.43, 28.92], [0.07, 7.47, 29.72], [0.07, 9.48, 29.63], [1.85, 12.43, 30.75], [0.0, 13.48, 6.86], [1.81, 11.56, 7.86], [1.8, 13.48, 7.92], [3.61, 13.48, 8.95], [1.8, 13.49, 9.98], [0.0, 11.56, 11.02], [3.61, 13.49, 11.02], [1.81, 13.49, 12.04], [0.0, 13.49, 13.09], [1.81, 11.56, 14.13], [1.81, 13.49, 14.13], [3.61, 13.49, 15.17], [1.81, 13.49, 16.21], [0.0, 11.56, 17.25], [0.0, 13.49, 17.25], [1.81, 13.49, 18.3], [0.0, 13.49, 19.34], [1.81, 11.56, 20.38], [1.81, 13.49, 20.38], [3.61, 13.49, 21.42], [1.81, 13.49, 22.47], [0.0, 11.56, 23.51], [0.0, 13.49, 23.51], [1.81, 13.49, 24.55], [0.0, 13.49, 25.59], [1.83, 11.53, 26.68], [1.82, 13.47, 26.68], [0.03, 13.47, 27.71], [1.84, 13.59, 28.91], [0.04, 11.38, 29.37], [0.04, 13.17, 29.93], [0.04, 13.61, 32.12], [0.0, 17.33, 6.86], [1.81, 15.41, 7.86], [1.8, 17.34, 7.92], [3.61, 17.34, 8.95], [1.8, 17.34, 9.98], [0.0, 15.41, 11.02], [3.61, 17.34, 11.02], [1.81, 17.34, 12.04], [0.0, 17.34, 13.09], [1.81, 15.41, 14.13], [1.81, 17.34, 14.13], [3.61, 17.34, 15.17], [1.81, 17.34, 16.21], [0.0, 15.41, 17.25], [0.0, 17.34, 17.25], [1.81, 17.34, 18.3], [0.0, 17.34, 19.34], [1.81, 15.41, 20.38], [1.81, 17.34, 20.38], [3.61, 17.34, 21.42], [1.81, 17.34, 22.47], [0.0, 15.41, 23.51], [0.0, 17.34, 23.51], [1.81, 17.34, 24.55], [0.0, 17.34, 25.59], [1.78, 15.43, 26.76], [1.77, 17.4, 26.59], [3.53, 17.19, 27.73], [1.72, 18.12, 28.55], [0.1, 15.06, 30.07], [3.5, 18.45, 29.3], [2.12, 17.39, 30.77], [0.19, 11.87, 46.98], [1.99, 8.85, 46.95], [1.99, 5.4, 46.56], [0.18, 7.16, 46.21], [1.99, 12.68, 45.42], [0.19, 9.94, 45.35], [1.99, 5.93, 44.03], [0.19, 7.76, 43.83], [0.18, 4.08, 43.85], [1.99, 10.77, 43.73], [1.99, 12.89, 42.15], [1.99, 5.72, 41.44], [0.18, 11.92, 40.63], [0.19, 4.74, 39.92], [0.19, 6.93, 38.47], [1.99, 13.65, 38.19], [1.99, 10.01, 38.02], [0.19, 11.78, 37.98], [1.99, 7.72, 36.86], [0.19, 5.1, 36.67], [1.99, 10.66, 35.57], [0.18, 12.43, 35.49], [0.18, 8.85, 35.34], [1.99, 5.94, 35.06], [1.99, 8.26, 33.64], [1.96, 10.77, 32.74], [0.19, 7.13, 32.22], [0.15, 9.49, 31.46], [0.19, 2.24, 46.98], [1.99, 18.49, 46.95], [1.99, 15.03, 46.56], [0.18, 16.8, 46.21], [1.99, 3.05, 45.42], [0.19, 0.31, 45.35], [1.99, 15.57, 44.03], [0.19, 17.39, 43.83], [0.18, 13.71, 43.85], [1.99, 1.14, 43.73], [1.99, 3.26, 42.15], [1.99, 15.35, 41.44], [0.18, 2.29, 40.63], [0.19, 14.37, 39.92], [0.19, 16.57, 38.47], [1.99, 4.01, 38.19], [1.99, 0.38, 38.02], [0.19, 2.14, 37.98], [2.0, 17.33, 36.82], [0.19, 14.72, 36.74], [1.99, 0.96, 35.53], [0.19, 2.75, 35.44], [0.19, 18.4, 35.27], [1.99, 15.4, 35.13], [2.02, 17.45, 33.72], [1.9, 0.48, 32.5], [0.24, 16.25, 32.2], [0.06, 0.43, 30.61]], "largest_force_eV_per_A": 0.061}, "notes_on_the_results": {"warnings": ["The Fermi level has reached r²SCAN's own conduction band, whose carriers hold it back, so the barriers are less sure. The edges are read just behind the relaxed atoms.", "A negative barrier's size isn't reliable, since the edges were corrected after the charge had settled, and the k-mesh misses the band's extremum. It means that there is little or no barrier, and that the other is about the gap.", "The joined cell has rearranged, moving an atom of Li in Li₃N by 2.8 Å, and another search could end elsewhere.", "The crystals have begun to react or mix, and the values include that. These atoms have lost at least half of their shortest bonds to their own crystal, and are bonded to the other: 1 Li of Li₃N (from N to Se)."]}, "run_times": ["structure search with the learned potential PET-MAD and D3 (216 atoms): 531 s on 16 vCPUs (AMD EPYC).", "r²SCAN+rVV10 potentials and edges of a bulk crystal in our DFT code (4 atoms): 4 s on 16 vCPUs (AMD EPYC).", "HSE06 band edges of a bulk crystal in our DFT code (4 atoms): 6 s on 16 vCPUs (AMD EPYC).", "r²SCAN+rVV10 relaxation of a slab in our DFT code, 5 runs (56 to 216 atoms): 87 to 976 s each on 16 vCPUs (AMD EPYC, Intel Xeon).", "r²SCAN+rVV10 single point of a slab in our DFT code, 5 runs (56 to 216 atoms): 57 to 1,765 s each on 16 vCPUs (Intel Xeon)."]}